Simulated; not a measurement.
{"formula": "RaNb2O6", "space_group": "P2_1/c", "property": "effective masses", "method": {"name": "r²SCAN without spin–orbit coupling or phonons, as the bare bands' conductivity masses, averaged over each edge's carriers at 300 K", "program": "The DFT code and BoltzTraP2 26.3.1", "known_error": "In our tests against HSE06 with spin–orbit coupling, r²SCAN's mean masses were 8% off for the electrons of 12 semiconductors and 13% off for the holes of nine, which were mostly too light."}, "notes": ["A carrier's mass is the harmonic mean over directions.", "The distance to the next band is the least at one k-point, among the states within 0.1 eV of the edge.", "Coordinates of k are in the reciprocal axes of the conventional cell.", "The remaining notes are on the crystal's structure and ground state.", "Nearly all the compounds of Ra from which the hull is built are copies of like elements' compounds, so a missing competing phase is likelier than usual.", "In a wide-gap oxide of Ti, V, Nb, Ta, Mo or W, the gap in r²SCAN is typically 0 to 15% below the measured edge of absorption, by our tests."], "values": {"electron_mass_mₑ": 1.9, "electron_masses_by_direction_mₑ": {"at 4° from the normal to the bc plane": 1.0, "at 4° from c": 3.1, "along b": 3.4}, "electron_density_of_states_mass_mₑ": 2.8, "effective_density_of_conduction_states_at_300_K_per_cm3": 1.1e+20, "conduction_bottom_at": "Γ", "distance_to_the_next_conduction_band_eV": 0.03, "hole_mass_mₑ": 2.4, "hole_masses_by_direction_mₑ": {"normal to the bc plane": 1.0, "along c": 5.5, "along b": 11}, "hole_density_of_states_mass_mₑ": 4.3, "effective_density_of_valence_states_at_300_K_per_cm3": 2.2e+20, "valence_top_at": "zone-boundary point k = (0.5, 0, 0)", "distance_to_the_next_valence_band_eV": 0.0}, "structure": {"cell": {"a": 4.015, "b": 6.145, "c": 10.484, "beta": 90.43}, "sites": [["Ra", "2a", 0, 0, 0], ["Nb", "4e", 0.4587, 0.043, 0.3495], ["O", "4e", 0.0003, 0.5741, 0.154], ["O", "4e", 0.4987, 0.6288, 0.6998], ["O", "4e", 0.503, 0.1942, 0.534]], "relaxed_in": "r²SCAN", "starting_structure": "a guess, made by putting other elements into another crystal's structure, with its cell estimated from like compounds, by learned potentials and a fit to DFT's volumes"}, "ground_state": {"method": "r²SCAN", "program": "dft", "energy_above_hull_meV_per_atom": 0, "magnetic_order": "none"}, "run_times": {"this_property": ["r²SCAN single point with band energies, 6 runs (18 atoms, 36 k-points): from 8 s (bands at 66 k-points) to 19 s (bands at 90 k-points) on 16 vCPUs, summing to 86 s.", "r²SCAN single point with band energies (18 atoms, 36 k-points, bands at 1 k-point): 19 s on 4 vCPUs (Intel Xeon).", "BoltzTraP2, band interpolation and Boltzmann transport (18 atoms, 9 bands, 672 irreducible k-points): 26 s on 4 vCPUs (AMD EPYC).", "Together these used 26 vCPU-minutes."]}}